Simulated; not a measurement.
{"series": "Single impacts of Ar at 35 eV on bare Si₀.₅Ge₀.₅(100), with buckled dimers (p(2×2)), along the normal", "what_changes": "the aim", "about": "These values are gathered from the members' own records, and the series may have further members that aren't given here. A pair of members is compared in the methods that have both. The methods disagree on it if two put it in opposite orders, each by more than any stated margin, and it's otherwise too close to tell if one is within that margin. Signs are counted likewise. A percentage is null where the mean size is within the margin. Agreement between methods doesn't show that they're right.", "quantities": [{"quantity": "the share of its energy that the projectile takes away, in %", "methods_and_checks": ["Each value is from one trajectory of a neutral atom into a slab at rest, by Born–Oppenheimer dynamics in VASP in the functional that is named. It hasn't been checked against measurements. The periodic cells are small, which can change what leaves and the damage. Such cells were tested against much larger ones with Ar, on a learned potential. Where either cell lost an atom off its top, both lost as many in about 70%. The counts of broken bonds differed by 28% of their mean. Bonds are judged by distance."], "members": [{"member": "a point 0.1 Å from the highest Si atom", "note": "In r²SCAN: The Ar is reflected, and keeps 1.75 eV (5.0% of its energy). Nothing else leaves within 321 fs. The impact reaches the slab's back, so the slab wasn't relaxed. Its own record lists a doubt.", "r²SCAN": 5.0}, {"member": "a point 0.1 Å from the highest atom, which is Ge", "note": "In r²SCAN: The Ar is reflected, and keeps 2.79 eV (8.0% of its energy). Nothing else leaves within 486 fs. The impact reaches the slab's back, so the slab wasn't relaxed. Its own record lists a doubt.", "r²SCAN": 8.0}, {"member": "a point 0.1 Å from the middle of the widest gap between the top atoms", "note": "In r²SCAN: The Ar is reflected, and keeps 8.05 eV (23.0% of its energy). Nothing else leaves within 478 fs. Once relaxed, atoms of the slab that have moved by over 1 Å: 1 Ge and 2 Si (the deepest began 4.4 Å beneath the host's top), of which 1 took a like atom's place. The furthest move is 3.98 Å. Bonds between its remaining atoms that are broken: 4 Ge–Si, 3 Si–Si and 3 Ge–Ge. New ones: 6 Ge–Si and 3 Si–Si (2.20 to 2.61 Å). Its own record lists a doubt.", "r²SCAN": 23.0}, {"member": "point 1 of an evenly scattered sequence", "note": "In r²SCAN: The Ar is reflected, and keeps 3.64 eV (10.4% of its energy). Nothing else leaves within 453 fs. Once relaxed, atoms of the slab that have moved by over 1 Å: 3 Ge and 5 Si (the deepest began 3.2 Å beneath the host's top), of which 1 took a like atom's place. The furthest move is 4.22 Å. Bonds between its remaining atoms that are broken: 6 Si–Si, 3 Ge–Si and 1 Ge–Ge. New ones: 8 Ge–Si, 6 Si–Si and 2 Ge–Ge (2.28 to 2.96 Å). Its own record lists a doubt.", "r²SCAN": 10.4}]}, {"quantity": "the projectile's greatest depth beneath the host's highest atom, in Å", "methods_and_checks": ["Each value is from one trajectory of a neutral atom into a slab at rest, by Born–Oppenheimer dynamics in VASP in the functional that is named. It hasn't been checked against measurements."], "members": [{"member": "a point 0.1 Å from the highest Si atom", "note": "Its own record lists a doubt.", "r²SCAN": 0.1}, {"member": "a point 0.1 Å from the highest atom, which is Ge", "note": "Its own record lists a doubt.", "r²SCAN": -1.19}, {"member": "a point 0.1 Å from the middle of the widest gap between the top atoms", "note": "Its own record lists a doubt.", "r²SCAN": 1.89}, {"member": "point 1 of an evenly scattered sequence", "note": "Its own record lists a doubt.", "r²SCAN": 0.23}]}, {"quantity": "the greatest kinetic energy of any of the slab's atoms, in eV", "methods_and_checks": ["Each value is from one trajectory of a neutral atom into a slab at rest, by Born–Oppenheimer dynamics in VASP in the functional that is named. It hasn't been checked against measurements."], "members": [{"member": "a point 0.1 Å from the highest Si atom", "note": "Its own record lists a doubt.", "r²SCAN": 26.78}, {"member": "a point 0.1 Å from the highest atom, which is Ge", "note": "Its own record lists a doubt.", "r²SCAN": 29.65}, {"member": "a point 0.1 Å from the middle of the widest gap between the top atoms", "note": "Its own record lists a doubt.", "r²SCAN": 14.27}, {"member": "point 1 of an evenly scattered sequence", "note": "Its own record lists a doubt.", "r²SCAN": 16.76}]}, {"quantity": "the potential energy at the step with the greatest force on the projectile, in eV", "methods_and_checks": ["Single points in VASP on structures from one r²SCAN trajectory for each member, counted from the slab at rest and the projectile far away. All the methods share those structures, and what an impact leaves is partly chance, so their agreement doesn't make a jump between members a trend. No such energy has been checked against a measurement."], "members": [{"member": "a point 0.1 Å from the highest Si atom", "note": "Its own record lists a doubt.", "r²SCAN": 16.82, "r²SCAN+rVV10": 16.68, "PBEsol": 16.28, "RPBE": 17.43}, {"member": "a point 0.1 Å from the highest atom, which is Ge", "note": "Its own record lists a doubt.", "r²SCAN": 22.23, "r²SCAN+rVV10": 22.09, "PBEsol": 21.43, "RPBE": 22.67}, {"member": "a point 0.1 Å from the middle of the widest gap between the top atoms", "note": "Its own record lists a doubt.", "r²SCAN": 21.07, "r²SCAN+rVV10": 20.84, "PBEsol": 19.81, "RPBE": 21.55}, {"member": "point 1 of an evenly scattered sequence", "note": "Its own record lists a doubt.", "r²SCAN": 15.63, "r²SCAN+rVV10": 15.48, "PBEsol": 14.93, "RPBE": 16.05}], "agreement": {"margin": 0.2, "all methods": {"on_each_member's_sign": {"agree": 4, "disagree": 0}, "on_each_pair's_order": {"agree": 6, "disagree": 0}}, "r²SCAN+rVV10 against r²SCAN": {"on_each_member's_sign": {"agree": 4, "disagree": 0}, "on_each_pair's_order": {"agree": 6, "disagree": 0}, "mean_difference": -0.165, "mean_absolute_difference_as_percent_of_the_mean_size": 0.9, "mean_absolute_difference_in_changes_between_members_as_percent_of_their_mean_size": 1.2}, "PBEsol against r²SCAN": {"on_each_member's_sign": {"agree": 4, "disagree": 0}, "on_each_pair's_order": {"agree": 6, "disagree": 0}, "mean_difference": -0.825, "mean_absolute_difference_as_percent_of_the_mean_size": 4.4, "mean_absolute_difference_in_changes_between_members_as_percent_of_their_mean_size": 9.4}, "RPBE against r²SCAN": {"on_each_member's_sign": {"agree": 4, "disagree": 0}, "on_each_pair's_order": {"agree": 6, "disagree": 0}, "mean_difference": 0.488, "mean_absolute_difference_as_percent_of_the_mean_size": 2.6, "mean_absolute_difference_in_changes_between_members_as_percent_of_their_mean_size": 2.5}}}, {"quantity": "the lasting energy of the relaxed slab and of all that left it, in eV", "methods_and_checks": ["Single points in VASP on structures from one r²SCAN trajectory for each member, counted from the slab at rest and the projectile far away. All the methods share those structures, and what an impact leaves is partly chance, so their agreement doesn't make a jump between members a trend. No such energy has been checked against a measurement. The periodic cells are small, which can change what leaves and the damage. Such cells were tested against much larger ones with Ar, on a learned potential. Where either cell lost an atom off its top, both lost as many in about 70%. The counts of broken bonds differed by 28% of their mean. Bonds are judged by distance."], "members": [{"member": "a point 0.1 Å from the highest Si atom", "note": "The impact reaches the slab's back, so the slab wasn't relaxed. Its own record lists a doubt."}, {"member": "a point 0.1 Å from the highest atom, which is Ge", "note": "The impact reaches the slab's back, so the slab wasn't relaxed. Its own record lists a doubt."}, {"member": "a point 0.1 Å from the middle of the widest gap between the top atoms", "note": "One k-point couples the damage to its periodic images, so each method's value includes +0.59 eV, by which a shifted 2×2 mesh changes r²SCAN's on the same structures. Its own record lists a doubt.", "r²SCAN": 4.49, "r²SCAN+rVV10": 4.52, "PBEsol": 4.03, "RPBE": 3.51}, {"member": "point 1 of an evenly scattered sequence", "note": "One k-point couples the damage to its periodic images, so each method's value includes +0.99 eV, by which a shifted 2×2 mesh changes r²SCAN's on the same structures. Its own record lists a doubt.", "r²SCAN": 3.68, "r²SCAN+rVV10": 3.61, "PBEsol": 2.87, "RPBE": 3.23}], "agreement": {"margin": 0.3, "all methods": {"on_each_member's_sign": {"agree": 2, "disagree": 0}, "on_each_pair's_order": {"agree": 0, "disagree": 0, "too_close_to_tell": 1}}, "r²SCAN+rVV10 against r²SCAN": {"on_each_member's_sign": {"agree": 2, "disagree": 0}, "on_each_pair's_order": {"agree": 1, "disagree": 0}, "mean_difference": -0.02, "mean_absolute_difference_as_percent_of_the_mean_size": 1.2, "mean_absolute_difference_in_changes_between_members_as_percent_of_their_mean_size": 12.3}, "PBEsol against r²SCAN": {"on_each_member's_sign": {"agree": 2, "disagree": 0}, "on_each_pair's_order": {"agree": 1, "disagree": 0}, "mean_difference": -0.635, "mean_absolute_difference_as_percent_of_the_mean_size": 15.5, "mean_absolute_difference_in_changes_between_members_as_percent_of_their_mean_size": 43.2}, "RPBE against r²SCAN": {"on_each_member's_sign": {"agree": 2, "disagree": 0}, "on_each_pair's_order": {"agree": 0, "disagree": 0, "too_close_to_tell": 1}, "mean_difference": -0.715, "mean_absolute_difference_as_percent_of_the_mean_size": 17.5, "mean_absolute_difference_in_changes_between_members_as_percent_of_their_mean_size": 65.4}}}]}